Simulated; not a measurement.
{"material": "amorphous Si₉₁Al₉ oxynitride with 36% N", "family": "silicate, aluminate and oxynitride glasses", "design": {"Al": 9, "Mg": 0, "Sr": 0, "La": 0, "Y": 0, "Sc": 0, "Ta": 0, "Ti": 0, "nitrogen": 36}, "nominal_atomic_percent": {"Si": 34.25, "Al": 3.39, "O": 39.91, "N": 22.45}, "method": "One small cell of this glass, which a learned potential quenched from the melt. r²SCAN in the DFT code relaxed the atoms without spin, in a cell whose volume the potential had set, and HSE06 was run on the result. A gap lies between a cell's highest filled and lowest empty levels at Γ, so tail and defect states count. The formation energy is from the elements' crystals and O₂ and N₂ molecules, with no correction. The quench is many orders of magnitude faster than any real melt's, and the glass has no hydrogen or pores, so a deposited film may be denser or lighter. This composition may crystallise, unmix or lose nitrogen when it is really melted.", "check_against_measurements": "None of these values has been checked against measurements.", "atoms_in_the_cell": {"Al": 3, "N": 19, "O": 32, "Si": 28}, "shows_crystalline_order": false, "formation_energy_ev_per_atom": -2.096, "r2scan_gap_ev": 3.032, "hse06_gap_ev": 3.928, "relaxation": {"converged": true, "steps": 8, "energy_change_ev": -0.155, "largest_force_left_ev_per_angstrom": 0.044}, "structure_from_the_learned_potential": {"cubic_cell_side_angstrom": 10.145, "positions_angstrom": {"Al": [[7.683, 0.864, 3.261], [3.735, 4.449, 2.911], [2.441, 2.165, 2.093]], "N": [[4.556, 7.768, 7.162], [2.438, 4.856, 6.429], [5.277, 6.737, 9.556], [4.004, 9.106, 2.956], [0.765, 2.209, 1.254], [8.618, 3.269, 10.094], [8.944, 7.727, 2.221], [8.79, 1.147, 6.436], [5.947, 0.375, 3.513], [4.14, 9.696, 5.576], [2.598, 0.453, 0.959], [4.653, 4.714, 4.498], [7.508, 5.101, 8.32], [3.595, 8.1, 0.489], [0.472, 6.814, 7.136], [3.926, 9.641, 8.59], [3.921, 3.113, 1.698], [1.939, 3.504, 3.594], [9.192, 0.03, 3.935]], "O": [[9.211, 7.669, 5.097], [0.186, 5.168, 9.261], [2.538, 6.759, 8.763], [0.56, 5.629, 4.603], [9.538, 3.566, 7.452], [6.934, 5.806, 3.193], [7.244, 3.317, 6.239], [5.087, 4.4, 7.161], [5.076, 7.38, 4.436], [0.567, 9.381, 6.156], [7.173, 8.367, 3.879], [1.423, 8.421, 2.102], [9.937, 9.854, 0.711], [6.804, 5.862, 5.78], [6.08, 1.78, 0.421], [1.481, 0.891, 8.962], [9.455, 3.267, 4.793], [3.58, 2.606, 5.814], [8.002, 0.791, 9.104], [7.525, 5.959, 0.628], [4.173, 5.908, 2.053], [9.654, 4.251, 2.476], [8.23, 1.806, 1.803], [3.885, 2.156, 9.31], [3.071, 1.295, 3.683], [6.057, 7.757, 1.826], [2.458, 7.334, 5.233], [8.604, 8.813, 7.523], [1.108, 1.527, 5.336], [0.292, 7.552, 9.918], [6.342, 0.005, 7.237], [5.631, 4.174, 9.998]], "Si": [[4.304, 0.269, 4.032], [5.882, 5.87, 4.451], [8.786, 8.503, 3.803], [0.94, 0.794, 0.37], [4.823, 2.865, 0.326], [0.354, 4.201, 3.907], [3.106, 0.735, 9.364], [2.368, 2.343, 4.809], [5.7, 8.708, 3.233], [0.932, 6.558, 8.777], [9.746, 8.131, 6.558], [8.787, 2.846, 6.227], [4.692, 6.977, 0.995], [3.9, 7.742, 8.856], [9.015, 4.335, 8.787], [7.929, 0.164, 7.578], [0.07, 8.295, 1.178], [7.641, 1.865, 0.116], [2.904, 9.023, 1.673], [10.014, 0.481, 5.403], [9.483, 3.046, 1.411], [6.438, 5.515, 9.595], [7.51, 6.764, 2.008], [3.9, 4.242, 6.026], [4.842, 9.515, 7.159], [6.657, 4.689, 6.893], [1.533, 6.092, 5.88], [3.908, 7.933, 5.6]]}}, "structure_relaxed_by_dft": {"cubic_cell_side_angstrom": 10.145, "positions_angstrom": {"Al": [[7.664, 0.805, 3.268], [3.775, 4.444, 2.932], [2.437, 2.166, 2.101]], "N": [[4.562, 7.778, 7.148], [2.4, 4.787, 6.401], [5.248, 6.716, 9.553], [3.98, 9.104, 2.959], [0.767, 2.197, 1.269], [8.619, 3.269, 10.119], [8.966, 7.724, 2.188], [8.787, 1.146, 6.424], [5.915, 0.383, 3.508], [4.129, 9.693, 5.579], [2.604, 0.44, 0.956], [4.656, 4.76, 4.532], [7.505, 5.086, 8.335], [3.532, 8.053, 0.489], [0.46, 6.805, 7.107], [3.941, 9.631, 8.611], [3.935, 3.093, 1.738], [1.931, 3.506, 3.612], [9.219, 0.031, 3.936]], "O": [[9.158, 7.665, 5.084], [0.191, 5.171, 9.255], [2.538, 6.754, 8.686], [0.56, 5.641, 4.582], [9.526, 3.536, 7.487], [6.963, 5.86, 3.22], [7.246, 3.328, 6.238], [5.085, 4.414, 7.186], [5.145, 7.442, 4.432], [0.556, 9.359, 6.138], [7.214, 8.472, 3.747], [1.4, 8.425, 2.107], [9.956, 9.849, 0.659], [6.799, 5.879, 5.805], [6.065, 1.764, 0.437], [1.514, 0.915, 8.965], [9.463, 3.276, 4.825], [3.652, 2.595, 5.781], [7.994, 0.829, 9.083], [7.49, 5.966, 0.651], [4.206, 5.894, 2.062], [9.634, 4.21, 2.501], [8.224, 1.759, 1.8], [3.885, 2.175, 9.33], [3.021, 1.287, 3.697], [6.029, 7.781, 1.803], [2.5, 7.286, 5.233], [8.59, 8.815, 7.513], [1.121, 1.544, 5.401], [0.326, 7.558, 9.884], [6.339, 0.024, 7.211], [5.646, 4.168, 10.051]], "Si": [[4.271, 0.272, 4.034], [5.895, 5.895, 4.466], [8.825, 8.507, 3.769], [0.969, 0.795, 0.362], [4.817, 2.866, 0.353], [0.356, 4.199, 3.919], [3.132, 0.738, 9.377], [2.37, 2.365, 4.837], [5.676, 8.727, 3.218], [0.943, 6.551, 8.746], [9.725, 8.118, 6.543], [8.784, 2.844, 6.245], [4.656, 6.963, 0.986], [3.899, 7.729, 8.846], [9.021, 4.335, 8.798], [7.916, 0.165, 7.569], [0.089, 8.296, 1.142], [7.619, 1.874, 0.123], [2.887, 9.013, 1.669], [10.037, 0.489, 5.414], [9.483, 3.009, 1.432], [6.423, 5.512, 9.604], [7.491, 6.812, 2.008], [3.904, 4.244, 6.047], [4.844, 9.512, 7.167], [6.651, 4.693, 6.898], [1.541, 6.066, 5.87], [3.914, 7.946, 5.593]]}}, "run_times": ["a learned potential's quench at 7 K/ps in LAMMPS, 4 melts to a run, 4 runs (396 to 401 atoms): 4,879 to 5,026 s each on 4 vCPUs (AMD EPYC).", "a learned potential's quench of 6 small cells in LAMMPS (80 atoms): 250 s on 4 vCPUs (AMD EPYC).", "r²SCAN relaxation, 6 runs (77 to 82 atoms): 13 to 46 s each on 16 vCPUs (AMD EPYC, Intel Xeon).", "r²SCAN single point, 6 runs (77 to 82 atoms): 5 to 6 s each on 16 vCPUs (AMD EPYC).", "HSE06 single point, 6 runs (77 to 82 atoms): 10 to 42 s each on 16 vCPUs (AMD EPYC, Intel Xeon)."]}